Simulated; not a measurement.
{"material": "Cmcm BaPdS₂(110) on F-43m CdS(110)", "family": "junctions of semiconductors and insulators", "design": {"substrate": "CdS F-43m", "film": "BaPdS2", "fit": 1}, "method": "One abrupt interface between two stoichiometric slabs in vacuum, at 0 K, with the film strained to the substrate. Indices are on the axes of each space group's standard setting. Each crystal was relaxed beforehand in r²SCAN+rVV10 in VASP. The learned potential PET-MAD ranked its faces and endings, and with D3 chose the arrangement, and but for magnetic metals and some other magnets set the film's thinning and inner displacements and each slab's far face, which DFT holds as they are. r²SCAN+rVV10 in our DFT code (PAW, 480 eV, dipole correction) relaxed up to 6 Å on each side of the interface, and the same atoms of each slab alone, for up to three pairs of endings. The values are those of the pair with the highest work of separation less the cost of its two cuts, which is the potential's less what the bare slabs gain in DFT. Band edges are those of the unstrained bulk crystals in HSE06, plus any spin–orbit shift from r²SCAN in VASP, lined up by the atoms' potentials in each slab's middle, and followed to the interface along any field there.", "check_against_measurements": {"summary": "The valence offsets were compared with published measurements on 103 pairs, whatever face was measured, and the conduction offsets on 40, many of them derived from measured gaps. They were 0.91 and 0.93 eV off (root mean square). Half of the valence offsets were within 0.38 eV, but 19 missed by over 1 eV, and the worst by 3.9 eV. Sorted afterwards, those with a face that is said to be made neutral by a partly filled plane, or with a warning of a field, did no better than predicting no change, and those with a gap of over 6 eV were about 1.2 eV off. The work and the dipole are unchecked. About a fifth of the library was added after this comparison: most of its magnets, ordered alloys and semimetals, every crystal of over 24 atoms, and those with Pr, Nd or a noble gas.", "properties": {"valence offset": {"bar": "missed, with a mean error in a change of 0.92 eV, against a bar of 0.35 and 1.76 for predicting no change", "least_change_taken_as_resolved": "0.95 eV"}, "conduction offset": {"bar": "missed, with a mean error in a change of 0.70 eV, against a bar of 0.35 and 1.42 for predicting no change", "least_change_taken_as_resolved": "0.95 eV"}}}, "known_limit": "Our DFT code often warns that a k-mesh, which is shifted off Γ, lacks the crystal's symmetry. For 107 bulk crystals with that warning, the HSE06 gaps were within 0.1 eV of VASP's. Its effect on the slabs is untested.", "warnings": ["Nothing tests how far the two crystals would react in time, or whether this interface could be grown. Other faces, endings or oxygen contents can give very different values."], "substrate": {"formula": "CdS", "space_group": "F-43m", "lattice_lengths_A": [5.862, 5.862, 5.862], "face": "(110)", "cells_in_the_ending": 1, "outer_planes_before_relaxing": "CdS, CdS at 2.1 Å", "on_the_relaxed_bare_face": "each element's outermost atom lies at a depth of 0.0 Å for S and 0.7 Å for Cd", "hse06_gap_eV": 2.11, "r2scan_rvv10_gap_without_spin_orbit_coupling_eV": 1.5, "spin_orbit_coupling_included": true, "bare_ionisation_energy_eV": 6.7, "bare_electron_affinity_eV": 4.59}, "film": {"formula": "BaPdS2", "space_group": "Cmcm", "lattice_lengths_A": [6.777, 10.667, 5.605], "face": "(110)", "cells_in_the_ending": 1, "outer_planes_before_relaxing": "BaS, S at 1.2 Å, Pd₂ at 2.0 Å, S at 2.8 Å", "on_the_relaxed_bare_face": "each element's outermost atom lies at a depth of 0.0 Å for S, 0.2 Å for Ba and 1.8 Å for Pd", "note": "The lattice lengths are the unstrained crystal's, and the bare levels the strained film's.", "hse06_gap_eV": 1.2, "r2scan_rvv10_gap_without_spin_orbit_coupling_eV": 0.33, "spin_orbit_coupling_included": true, "bare_ionisation_energy_eV": 4.25, "bare_electron_affinity_eV": 3.05}, "fit": "2 cells of BaPdS₂(110) on 3 of CdS(110), with [001] along [001], in 72.9 Å² and 130 atoms; the film is strained by +4.6% and −1.6% in the plane and −0.5% along its normal", "values": {"valence_offset_eV": 0.8, "conduction_offset_eV": -0.1, "work_of_separation_J_per_m2": 0.57, "shortest_distance_across_A": 2.63, "interface_dipole_eV": -1.64, "alignment": "between types I and II, as the two conduction edges are nearly level"}, "standard_errors": {}, "definitions": {"valence_offset_eV": "The film's valence edge less the substrate's.", "conduction_offset_eV": "The film's conduction edge less the substrate's.", "work_of_separation_J_per_m2": "The energy to part the interface into two relaxed slabs, with the film still strained.", "shortest_distance_across_A": "The shortest distance between an atom of the substrate and one of the film.", "interface_dipole_eV": "How far joining raises the film's levels against the substrate's, from where a common vacuum level puts them."}, "search": ["the learned potential PET-MAD, with D3's dispersion, relaxed 32 placings, and has a work of separation of 0.58 J/m² for this one", "CdS ends, before relaxing and in one cell of its face, in CdS, CdS at 2.1 Å", "BaPdS₂ ends, before relaxing and in one cell of its face, in BaS, S at 1.2 Å, Pd₂ at 2.0 Å, S at 2.8 Å"], "other_endings": [], "bonding": "shortest distance across 2.63 Å (S–Cd, the film's atom first); contacts within 1.17 times their covalent radii and 0.7 Å of both atoms' shortest: S–Cd 4.1 per nm² at 2.63–2.81 Å, Ba–S 4.1 per nm² at 3.17–3.31 Å, Ba–Cd 1.4 per nm² at 3.91 Å", "structure": {"cell_A": [[0.0, 5.862, 0.0], [-12.435, 0.0, 0.0], [0.0, 0.0, 57.6]], "symbols": "Cd S Cd S Cd S Cd S Cd S Cd S Cd S Cd S Cd S Cd S Cd S Cd S Cd S Cd S Cd S Cd S Cd S Cd S Cd S Cd S Cd S Cd S Cd S Cd S Cd S Cd S Cd S Cd S Cd S Cd S Cd S Cd S Cd S Ba S S Pd Pd S S Ba Ba S S Pd Pd S S Ba Ba S S Pd Pd S S Ba Ba S S Pd Pd S S Ba Ba S S Pd Pd S S Ba Ba S S Pd Pd S S Ba Ba S S Pd Pd S S Ba Ba S S Pd Pd S S Ba", "substrate_atoms": 66, "positions_from_the_learned_potential_A": [[-8.28, 0.44, 7.64], [-6.21, 1.59, 6.99], [-6.21, 2.96, 9.09], [-8.28, 4.42, 9.26], [-8.29, 0.05, 11.32], [-6.21, 1.51, 11.23], [-6.22, 2.93, 13.33], [-8.29, 4.4, 13.33], [-8.29, 0.0, 15.4], [-6.22, 1.47, 15.4], [-6.22, 2.93, 17.48], [-8.29, 4.4, 17.48], [-8.29, 0.0, 19.55], [-6.22, 1.47, 19.55], [-6.22, 2.93, 21.62], [-8.29, 4.4, 21.62], [-8.32, 5.77, 23.77], [-6.29, 1.49, 23.73], [-6.4, 3.02, 25.78], [-8.38, 4.52, 26.01], [-8.11, 0.36, 28.12], [-6.01, 1.66, 27.87], [-4.14, 0.44, 7.64], [-2.06, 1.59, 6.99], [-2.07, 2.96, 9.09], [-4.14, 4.42, 9.26], [-4.14, 0.05, 11.32], [-2.07, 1.51, 11.23], [-2.07, 2.93, 13.33], [-4.15, 4.4, 13.33], [-4.15, 0.0, 15.4], [-2.07, 1.47, 15.4], [-2.07, 2.93, 17.48], [-4.15, 4.4, 17.48], [-4.15, 0.0, 19.55], [-2.07, 1.47, 19.55], [-2.07, 2.93, 21.62], [-4.15, 4.4, 21.62], [-4.22, 0.06, 23.59], [-2.06, 1.4, 23.61], [-1.92, 3.0, 25.53], [-4.16, 4.3, 25.6], [-4.11, 0.49, 26.9], [-2.13, 1.69, 27.64], [-12.43, 0.44, 7.64], [-10.36, 1.59, 6.99], [-10.36, 2.96, 9.09], [-12.43, 4.42, 9.26], [-12.43, 0.05, 11.32], [-10.36, 1.51, 11.23], [-10.36, 2.93, 13.33], [0.0, 4.4, 13.33], [0.0, 0.0, 15.4], [-10.36, 1.47, 15.4], [-10.36, 2.93, 17.48], [0.0, 4.4, 17.48], [0.0, 0.0, 19.55], [-10.36, 1.47, 19.55], [-10.36, 2.93, 21.62], [0.0, 4.4, 21.62], [-12.36, 0.01, 23.67], [-10.32, 1.5, 23.71], [-10.35, 2.85, 25.85], [-12.35, 4.45, 25.77], [-0.25, 0.09, 27.8], [-10.48, 1.34, 27.89], [-5.89, 1.13, 50.41], [-2.72, 1.14, 50.61], [-0.88, 4.07, 49.65], [-2.59, 5.53, 48.77], [-2.58, 2.61, 48.77], [-4.24, 1.14, 47.88], [-2.54, 4.07, 46.87], [-5.67, 4.06, 46.75], [-2.96, 1.13, 45.03], [-6.07, 1.14, 44.91], [-4.4, 4.05, 43.86], [-6.09, 5.53, 43.04], [-6.09, 2.6, 43.04], [-1.56, 1.15, 42.22], [-6.11, 4.06, 41.17], [-3.0, 4.07, 41.05], [-6.54, 1.13, 39.33], [-3.43, 1.14, 39.22], [-1.75, 4.05, 38.16], [-3.45, 5.53, 37.35], [-3.45, 2.6, 37.35], [-5.14, 1.15, 36.53], [-3.47, 4.06, 35.48], [-6.58, 4.07, 35.36], [-3.89, 1.12, 33.67], [-0.76, 1.34, 33.56], [-5.3, 4.17, 32.45], [-7.0, 5.68, 31.7], [-7.05, 2.76, 31.64], [-2.47, 1.27, 30.96], [-7.04, 4.32, 29.81], [-3.96, 3.55, 29.62], [-12.11, 1.13, 50.41], [-8.94, 1.14, 50.61], [-7.1, 4.07, 49.65], [-8.8, 5.53, 48.77], [-8.8, 2.61, 48.77], [-10.45, 1.14, 47.88], [-8.76, 4.07, 46.87], [-11.89, 4.06, 46.75], [-9.18, 1.13, 45.03], [-12.29, 1.14, 44.91], [-10.61, 4.05, 43.86], [-12.31, 5.53, 43.04], [-12.31, 2.6, 43.04], [-7.78, 1.15, 42.22], [-12.33, 4.06, 41.17], [-9.22, 4.07, 41.05], [-0.32, 1.13, 39.33], [-9.65, 1.14, 39.22], [-7.97, 4.05, 38.16], [-9.67, 5.53, 37.35], [-9.66, 2.6, 37.35], [-11.36, 1.15, 36.53], [-9.68, 4.06, 35.48], [-0.36, 4.07, 35.36], [-10.09, 1.14, 33.63], [-7.0, 1.33, 33.56], [-11.51, 4.22, 32.5], [-0.79, 5.7, 31.71], [-0.8, 2.78, 31.68], [-8.63, 1.22, 30.79], [-0.89, 4.33, 29.8], [-10.15, 3.83, 29.82]], "relaxed_positions_A": [[-8.28, 0.44, 7.64], [-6.21, 1.59, 6.99], [-6.21, 2.96, 9.09], [-8.28, 4.42, 9.26], [-8.29, 0.05, 11.32], [-6.21, 1.51, 11.23], [-6.22, 2.93, 13.33], [-8.29, 4.4, 13.33], [-8.29, 0.0, 15.4], [-6.22, 1.47, 15.4], [-6.22, 2.93, 17.48], [-8.29, 4.4, 17.48], [-8.29, 0.0, 19.55], [-6.22, 1.47, 19.55], [-6.22, 2.93, 21.62], [-8.29, 4.4, 21.62], [-8.32, 5.78, 23.79], [-6.29, 1.49, 23.72], [-6.4, 3.02, 25.79], [-8.38, 4.52, 26.01], [-8.1, 0.38, 28.18], [-6.0, 1.68, 27.89], [-4.14, 0.44, 7.64], [-2.06, 1.59, 6.99], [-2.07, 2.96, 9.09], [-4.14, 4.42, 9.26], [-4.14, 0.05, 11.32], [-2.07, 1.51, 11.23], [-2.07, 2.93, 13.33], [-4.15, 4.4, 13.33], [-4.15, 0.0, 15.4], [-2.07, 1.47, 15.4], [-2.07, 2.93, 17.48], [-4.15, 4.4, 17.48], [-4.15, 0.0, 19.55], [-2.07, 1.47, 19.55], [-2.07, 2.93, 21.62], [-4.15, 4.4, 21.62], [-4.21, 0.06, 23.6], [-2.06, 1.41, 23.61], [-1.93, 3.01, 25.56], [-4.16, 4.31, 25.59], [-4.11, 0.48, 26.92], [-2.14, 1.7, 27.66], [-12.43, 0.44, 7.64], [-10.36, 1.59, 6.99], [-10.36, 2.96, 9.09], [-12.43, 4.42, 9.26], [-12.43, 0.05, 11.32], [-10.36, 1.51, 11.23], [-10.36, 2.93, 13.33], [0.0, 4.4, 13.33], [0.0, 0.0, 15.4], [-10.36, 1.47, 15.4], [-10.36, 2.93, 17.48], [0.0, 4.4, 17.48], [0.0, 0.0, 19.55], [-10.36, 1.47, 19.55], [-10.36, 2.93, 21.62], [0.0, 4.4, 21.62], [-12.37, 0.02, 23.69], [-10.32, 1.5, 23.69], [-10.35, 2.86, 25.84], [-12.35, 4.46, 25.77], [-0.25, 0.1, 27.85], [-10.47, 1.34, 27.86], [-5.86, 1.09, 50.44], [-2.69, 1.1, 50.64], [-0.85, 4.03, 49.68], [-2.56, 5.48, 48.8], [-2.55, 2.57, 48.8], [-4.2, 1.1, 47.91], [-2.51, 4.03, 46.9], [-5.64, 4.02, 46.78], [-2.93, 1.09, 45.06], [-6.04, 1.1, 44.94], [-4.36, 4.01, 43.89], [-6.06, 5.49, 43.07], [-6.06, 2.56, 43.07], [-1.53, 1.11, 42.25], [-6.08, 4.02, 41.21], [-2.97, 4.03, 41.08], [-6.51, 1.09, 39.36], [-3.4, 1.1, 39.25], [-1.72, 4.01, 38.19], [-3.42, 5.49, 37.38], [-3.42, 2.56, 37.38], [-5.11, 1.11, 36.56], [-3.43, 4.02, 35.51], [-6.54, 4.03, 35.39], [-3.85, 1.08, 33.71], [-0.73, 1.33, 33.53], [-5.32, 4.16, 32.46], [-7.0, 5.67, 31.69], [-7.06, 2.75, 31.64], [-2.48, 1.24, 30.96], [-7.05, 4.31, 29.8], [-3.95, 3.57, 29.67], [-12.08, 1.09, 50.44], [-8.9, 1.1, 50.64], [-7.07, 4.03, 49.68], [-8.77, 5.48, 48.8], [-8.77, 2.57, 48.8], [-10.42, 1.1, 47.91], [-8.73, 4.03, 46.9], [-11.86, 4.02, 46.78], [-9.15, 1.09, 45.06], [-12.26, 1.1, 44.94], [-10.58, 4.01, 43.89], [-12.28, 5.49, 43.07], [-12.27, 2.56, 43.07], [-7.75, 1.11, 42.25], [-12.29, 4.02, 41.21], [-9.18, 4.03, 41.08], [-0.29, 1.09, 39.36], [-9.62, 1.1, 39.25], [-7.94, 4.01, 38.19], [-9.64, 5.49, 37.38], [-9.63, 2.56, 37.38], [-11.32, 1.11, 36.56], [-9.65, 4.02, 35.51], [-0.33, 4.03, 35.39], [-10.06, 1.11, 33.68], [-6.96, 1.33, 33.52], [-11.53, 4.2, 32.5], [-0.78, 5.69, 31.69], [-0.81, 2.76, 31.67], [-8.65, 1.21, 30.81], [-0.9, 4.32, 29.79], [-10.17, 3.81, 29.83]], "largest_force_eV_per_A": 0.057}, "run_times": ["structure search with the learned potential PET-MAD and D3 (130 atoms): 160 s on 16 vCPUs (AMD EPYC).", "r²SCAN+rVV10 potentials and edges of a bulk crystal in our DFT code, 2 runs (2 to 8 atoms): 9 to 13 s each on 16 vCPUs (Intel Xeon).", "HSE06 band edges of a bulk crystal in our DFT code, 2 runs (2 to 8 atoms): 7 to 12 s each on 16 vCPUs (AMD EPYC, Intel Xeon).", "r²SCAN+rVV10 relaxation of a slab in our DFT code, 3 runs (64 to 130 atoms): 43 to 263 s each on 16 vCPUs (AMD EPYC, Intel Xeon).", "r²SCAN+rVV10 single point of a slab in our DFT code, 3 runs (64 to 130 atoms): 32 to 131 s each on 16 vCPUs (AMD EPYC)."]}